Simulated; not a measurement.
{"formula": "CsCuCmS3", "space_group": "Cmcm", "property": "magnetic ground state among collinear orders", "method": {"name": "r²SCAN+rVV10", "program": "dft", "known_error": "On compounds of Ce, Yb and the actinides in our tests, it told rightly whether a magnet has a net moment or is an antiferromagnet in 29 of 41, and gave moments to 30 of 43 that have no magnetic order."}, "notes": ["The moments are spins alone, and a site's is that within a sphere whose radius is about 0.4 of its atom's shortest bond.", "A label such as S1 counts that element's sites, in the structure's order.", "The values with spin–orbit coupling rest on a further run, with no atom moved and the spins started along c. All the others leave it out.", "The polarisation is averaged over about 0.1 eV.", "Nearly all the compounds of Cm from which the hull is built are copies of like elements' compounds, so a missing competing phase is likelier than usual."], "caution": "Some of these results are doubtful; see the notes after them.", "values": {"magnetic_order": "ferrimagnetic", "kind_of_order_is_decided_in_this_method": false, "net_moment_μB_per_formula_unit": 6.0, "magnetisation_T": 0.44, "site_moments_μB": {"Cu": -0.29, "Cm": 6.53, "S1": -0.16, "S2": -0.13}, "spin_polarisation_at_fermi_level_percent": 100, "whole_band_gap_of_the_insulating_spin_eV": 2.6, "with_spin_orbit": {"sizes_of_spin_moments_μB": {"Cu": 0.28, "Cm": 6.34, "S": 0.13}, "net_spin_moment_μB_per_formula_unit": 5.84}, "without_it_on_the_same_k_points": {"sizes_of_spin_moments_μB": {"Cu": 0.29, "Cm": 6.53, "S": 0.14}, "net_spin_moment_μB_per_formula_unit": 6.0}, "list_of_orders": [{"order": "parallel spins on Cm with Cu opposed", "energy_meV_per_magnetic_atom": 0}, {"order": "spins opposed in none of the Cm–Cm pairs at 3.98 Å, none at 5.29 Å and all at 7.74 Å", "energy_meV_per_magnetic_atom": 2.0}, {"order": "spins opposed in none of the Cm–Cm pairs at 3.98 Å, half at 5.29 Å and none at 7.74 Å", "energy_meV_per_magnetic_atom": 54}, {"order": "spins opposed in none of the Cm–Cm pairs at 3.98 Å, half at 5.29 Å and all at 7.74 Å", "energy_meV_per_magnetic_atom": 57}, {"order": "spins opposed in none of the Cm–Cm pairs at 3.98 Å, all at 5.29 Å and none at 7.74 Å", "energy_meV_per_magnetic_atom": 98}]}, "structure": {"cell": {"a": 3.985, "b": 14.953, "c": 10.584}, "sites": [["Cs", "4c", 0, 0.2641, 0.25], ["Cu", "4c", 0, 0.5432, 0.25], ["Cm", "4a", 0, 0, 0], ["S", "4c", 0, 0.9575, 0.25], ["S", "8f", 0, 0.3812, 0.5623]], "relaxed_in": "r²SCAN+rVV10", "starting_structure": "a guess, made by putting other elements into another crystal's structure, with its cell estimated from like compounds, by learned potentials and a fit to DFT's volumes"}, "ground_state": {"method": "r²SCAN+rVV10", "program": "dft", "energy_above_hull_meV_per_atom": 27}, "notes_on_the_results": {"notes": ["By their coarse meshes of k-points, the list's energies can be several meV off.", "The magnetic order is undecided, since the lowest states are too close to rank with confidence. One of them has opposed spins and no net moment, and the values are for another. The pairs that S bridges at over 140° are Cm–S–Cm at 5.29 Å (153°), all parallel.", "This is the lowest state found from nine collinear starts. The list's distances and energies, per Cm, are from rougher runs with fewer k-points, on the structure relaxed from parallel spins. With the full k-points, and relaxed only where that promised a gain, the best other state whose large spins aren't parallel lies 2.4 meV per Cm higher. The list leaves out further states, from +100 up.", "It is a half-metal, with its gap in the minority spin.", "r²SCAN+rVV10 can choose the wrong magnetic order in a metal."]}}